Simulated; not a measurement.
{"material": "P6/mmm NbB₂(10-11) on P6₃mc InN(10-10)", "family": "metals on semiconductors and insulators", "design": {"substrate": "InN", "film": "NbB2", "fit": 1}, "method": "One abrupt interface between two stoichiometric slabs in vacuum, at 0 K, with the film strained to the substrate. Indices are on the axes of each space group's standard setting. Each crystal was relaxed beforehand in r²SCAN+rVV10 in VASP. The learned potential PET-MAD ranked its faces and endings, and with D3 chose the arrangement, and but for magnetic metals and some other magnets set the film's thinning and inner displacements and each slab's far face, which DFT holds as they are. r²SCAN+rVV10 in our DFT code (PAW, 480 eV, dipole correction) relaxed up to 6 Å on each side of the interface, and the same atoms of each slab alone, for up to three pairs of endings. The values are those of the pair with the highest work of separation less the cost of its two cuts, which is the potential's less what the bare slabs gain in DFT. Band edges are those of the unstrained bulk crystals in HSE06, plus any spin–orbit shift, lined up by the atoms' potentials in each slab's middle, and followed to the interface along any field there. The spin–orbit shifts of InN are HSE06's own, on that build. They're how far the whole zone's edges move, against the mean potential, when the coupling is turned on.", "check_against_measurements": {"summary": "The barriers were compared with published measurements on 249 pairs, whatever face was measured and with a pair's two barriers related by its measured gap, and were 0.45 eV off for electrons and 0.53 for holes (root mean square), with the largest misses on wide gaps. Their differences between two substrates under one metal beat predicting none, though for electrons only narrowly without the gaps of over 5 eV, but those between two metals on one substrate didn't: they were 0.44 eV off against 0.38, though 70% of those measured at 0.2 eV or more had the right sign. The works were compared with those of 62 pairs, mostly from liquid drops on ceramics or glass and then raised by 28% (the median by which the solid metals' calculated surface energies exceed their liquids' measured surface tensions), and were 0.76 J/m² too high on average, most of all on nitrides, SiC and diamond, and their differences were worse than predicting none (1.04 against 0.54 J/m²). The dipole is unchecked. Where two metals' barriers were calculated to differ by 0.65 eV or more, the measured difference was typically a third of that, so a ranking of metals is the calculation's, and may not hold in real contacts. The 25 electron barriers that were calculated at 0.6 eV or less, with 1.5 eV or more for holes, were 0.5 eV too low on average. About a fifth of the library was added after this comparison: most of its magnets, ordered alloys and semimetals, every crystal of over 24 atoms, and those with Pr, Nd or a noble gas. Eleven electron barriers with those metals, seven of them Cr's, were then 0.77 eV off, or 0.43 without Cr on BN, which was 2.2 eV too low. Three more were stopped unfinished.", "properties": {"electron barrier": {"bar": "missed, with an error in a change of substrate of 0.63 eV, against a bar of 0.40 and 1.31 for predicting no change", "least_change_taken_as_resolved": "0.65 eV"}, "hole barrier": {"bar": "missed, with an error in a change of substrate of 0.80 eV, against a bar of 0.40 and 1.71 for predicting no change", "least_change_taken_as_resolved": "0.8 eV"}}, "failed": {"a barrier's change between two metals on one substrate": "an error of 0.44 eV, against a bar of 0.40 and 0.38 for predicting no change", "work of separation": "an error in a change of 1.04 J/m², against a bar of 0.45 and 0.54 for predicting no change"}}, "known_limit": "Against measurements of liquid metals on crystals with a gap, this method's works of separation did worse than predicting no change. They are those of ideal, clean faces, and can be many times the measured ones, above all on diamond, SiC and nitrides.", "warnings": ["Nothing tests how far the two crystals would react in time, or whether this interface could be grown. Other faces, endings or oxygen contents can give very different values."], "caution": "Some of these results are doubtful; see the notes after them.", "substrate": {"formula": "InN", "space_group": "P6_3mc", "lattice_lengths_A": [3.54, 3.54, 5.723], "face": "(10-10)", "cells_in_the_ending": 1, "outer_planes_before_relaxing": "InN, InN at 1.0 Å", "on_the_relaxed_bare_face": "each element's outermost atom lies at a depth of 0.0 Å for N and 0.3 Å for In", "hse06_gap_eV": 0.68, "r2scan_rvv10_gap_without_spin_orbit_coupling_eV": 0.04, "spin_orbit_coupling_included": true, "bare_ionisation_energy_eV": 5.89, "bare_electron_affinity_eV": 5.2}, "film": {"formula": "NbB2", "space_group": "P6/mmm", "lattice_lengths_A": [3.098, 3.098, 3.32], "face": "(10-11)", "cells_in_the_ending": 1, "outer_planes_before_relaxing": "B, Nb at 0.3 Å, B at 0.7 Å, B at 2.1 Å", "on_the_relaxed_bare_face": "each element's outermost atom lies at a depth of 0.0 Å for B and 0.4 Å for Nb", "note": "The lattice lengths are the unstrained crystal's, and the bare levels the strained film's.", "bare_work_function_eV": 4.43}, "fit": "6 cells of NbB₂(10-11) on 4 of InN(10-10), with [4-51-3] along [2-42-3], in 81.0 Å² and 236 atoms; the film is strained by +4.3% and −2.1% in the plane and −0.1% along its normal", "values": {"electron_barrier_eV": -0.75, "hole_barrier_eV": 1.44, "work_of_separation_J_per_m2": 2.36, "shortest_distance_across_A": 1.46, "interface_dipole_eV": -0.02}, "standard_errors": {"electron_barrier_eV": 0.75, "hole_barrier_eV": 0.75, "interface_dipole_eV": 0.75}, "definitions": {"electron_barrier_eV": "The substrate's conduction edge less the Fermi level.", "hole_barrier_eV": "The Fermi level less the substrate's valence edge.", "work_of_separation_J_per_m2": "The energy to part the interface into two relaxed slabs, with the film still strained.", "shortest_distance_across_A": "The shortest distance between an atom of the substrate and one of the film.", "interface_dipole_eV": "How far joining raises the film's levels against the substrate's, from where a common vacuum level puts them.", "standard_errors": "Rough allowances for tied endings, a field in a slab, charge in r²SCAN's bands or a semimetal's gap on the k-mesh. They aren't statistical, and leave out the method's own error."}, "search": ["the learned potential PET-MAD, with D3's dispersion, relaxed 32 placings, and has a work of separation of 2.51 J/m² for this one", "InN ends, before relaxing and in one cell of its face, in InN, InN at 1.0 Å", "NbB₂ ends, before relaxing and in one cell of its face, in B, Nb at 0.3 Å, B at 0.7 Å, B at 2.1 Å"], "other_endings": [], "bonding": "shortest distance across 1.46 Å (B–N, the film's atom first); contacts within 1.17 times their covalent radii and 0.7 Å of both atoms' shortest: B–N 3.7 per nm² at 1.46–1.56 Å, B–In 2.5 per nm² at 2.27–2.32 Å, Nb–N 1.2 per nm² at 2.27 Å, Nb–In 1.2 per nm² at 2.81 Å", "structure": {"cell_A": [[7.081, 5.723, 0.0], [-7.081, 5.723, 0.0], [0.0, 0.0, 50.4]], "symbols": "In N In N In N In N In N In N In N In N In N In N In N In N In N In N In N In N In N In N In N In N In N In N In N In N In N In N In N In N In N In N In N In N In N In N In N In N In N In N In N In N In N In N In N In N In N In N In N In N In N In N In N In N In N In N In N In N In N In N In N In N In N In N In N In N B Nb B B Nb B B Nb B B Nb B B Nb B B Nb B B Nb B B Nb B B Nb B B Nb B B Nb B B Nb B B Nb B B Nb B B Nb B B Nb B B Nb B B Nb B B Nb B B Nb B B Nb B B Nb B B Nb B B Nb B B Nb B B Nb B B Nb B B Nb B B Nb B B Nb B B Nb B B Nb B B Nb B B Nb B B Nb B B Nb B", "substrate_atoms": 128, "positions_from_the_learned_potential_A": [[-1.77, 5.55, 7.75], [-1.77, 9.26, 7.46], [3.54, 2.88, 8.39], [-3.54, 6.45, 8.48], [-0.0, 5.71, 10.58], [-0.0, 9.28, 10.51], [-1.77, 8.61, 11.53], [-1.77, 6.44, 11.54], [-1.77, 5.73, 13.58], [-1.77, 9.29, 13.58], [3.54, 2.87, 14.6], [-3.54, 6.43, 14.6], [-0.0, 5.73, 16.65], [-0.0, 9.29, 16.65], [-1.77, 8.6, 17.67], [-1.77, 6.43, 17.67], [-1.77, 5.73, 19.71], [-1.77, 9.29, 19.71], [3.54, 2.87, 20.74], [-3.54, 6.43, 20.74], [-0.0, 5.73, 22.78], [-0.0, 9.29, 22.78], [-1.77, 8.6, 23.8], [-1.77, 6.43, 23.8], [-1.76, 5.74, 25.86], [-1.76, 9.31, 25.83], [3.55, 2.87, 26.76], [-3.53, 6.44, 26.9], [0.07, 5.61, 29.03], [0.03, 9.28, 28.8], [-1.77, 8.87, 29.86], [-1.17, 5.67, 30.9], [-5.31, 5.55, 7.75], [1.77, 3.54, 7.46], [-0.0, 2.88, 8.39], [-0.0, 0.72, 8.48], [-3.54, 5.71, 10.58], [3.54, 3.56, 10.51], [1.77, 2.89, 11.53], [-5.31, 6.44, 11.54], [-5.31, 5.73, 13.58], [1.77, 3.57, 13.58], [0.0, 2.87, 14.6], [0.0, 0.7, 14.6], [-3.54, 5.73, 16.65], [3.54, 3.57, 16.65], [1.77, 2.87, 17.67], [-5.31, 6.43, 17.67], [-5.31, 5.73, 19.71], [1.77, 3.57, 19.71], [0.0, 2.87, 20.74], [0.0, 0.7, 20.74], [-3.54, 5.73, 22.78], [3.54, 3.57, 22.78], [1.77, 2.87, 23.8], [-5.31, 6.43, 23.8], [-5.31, 5.74, 25.84], [1.77, 3.59, 25.84], [0.01, 2.85, 26.82], [0.01, 0.69, 26.95], [-3.65, 5.89, 29.03], [3.57, 3.68, 28.77], [1.91, 2.78, 29.81], [-5.99, 5.6, 30.93], [1.77, 5.55, 7.75], [1.77, 9.26, 7.46], [-0.0, 8.6, 8.39], [-0.0, 6.45, 8.48], [3.54, 5.71, 10.58], [-3.54, 3.56, 10.51], [1.77, 8.61, 11.53], [1.77, 6.44, 11.54], [1.77, 5.73, 13.58], [1.77, 9.29, 13.58], [0.0, 8.6, 14.6], [0.0, 6.43, 14.6], [3.54, 5.73, 16.65], [-3.54, 3.57, 16.65], [1.77, 8.6, 17.67], [1.77, 6.43, 17.67], [1.77, 5.73, 19.71], [1.77, 9.29, 19.71], [0.0, 8.6, 20.74], [0.0, 6.43, 20.74], [3.54, 5.73, 22.78], [-3.54, 3.57, 22.78], [1.77, 8.6, 23.8], [1.77, 6.43, 23.8], [1.75, 5.75, 25.84], [1.75, 9.3, 25.83], [-0.0, 8.57, 26.8], [-0.01, 6.39, 27.02], [3.52, 5.82, 28.88], [-3.56, 3.71, 28.79], [1.82, 8.64, 29.86], [1.82, 6.39, 30.17], [5.31, 5.55, 7.75], [-1.77, 3.54, 7.46], [-3.54, 2.88, 8.39], [3.54, 6.45, 8.48], [-0.0, 11.44, 10.58], [-0.0, 3.56, 10.51], [-1.77, 2.89, 11.53], [5.31, 6.44, 11.54], [5.31, 5.73, 13.58], [-1.77, 3.57, 13.58], [-3.54, 2.87, 14.6], [3.54, 6.43, 14.6], [-0.0, 0.01, 16.65], [-0.0, 3.57, 16.65], [-1.77, 2.87, 17.67], [5.31, 6.43, 17.67], [5.31, 5.73, 19.71], [-1.77, 3.57, 19.71], [-3.54, 2.87, 20.74], [3.54, 6.43, 20.74], [-0.0, 0.01, 22.78], [-0.0, 3.57, 22.78], [-1.77, 2.87, 23.8], [5.31, 6.43, 23.8], [5.31, 5.75, 25.84], [-1.75, 3.58, 25.84], [-3.54, 2.94, 26.78], [3.52, 6.49, 26.86], [7.01, 5.75, 29.0], [0.06, 3.45, 28.88], [-1.85, 2.93, 29.82], [5.2, 6.47, 30.0], [0.89, 3.27, 42.94], [-0.25, 5.28, 42.56], [2.08, 4.48, 42.52], [3.15, 4.11, 40.93], [0.78, 3.3, 40.56], [-3.97, 8.22, 40.23], [0.66, 4.98, 38.84], [3.0, 4.17, 38.49], [0.59, 3.37, 38.14], [1.68, 3.0, 36.76], [0.46, 5.06, 36.4], [2.79, 4.25, 36.06], [-0.85, 3.88, 34.68], [1.47, 3.07, 34.33], [0.31, 5.14, 33.97], [1.38, 4.75, 32.49], [-0.99, 4.01, 32.37], [1.27, 3.12, 32.0], [-2.65, 6.13, 42.94], [-3.79, 8.14, 42.56], [-1.46, 7.34, 42.52], [-0.39, 6.97, 40.93], [-2.76, 6.16, 40.56], [-0.43, 5.35, 40.23], [-2.88, 7.84, 38.84], [-0.54, 7.04, 38.49], [-2.95, 6.24, 38.14], [-1.86, 5.86, 36.76], [-3.08, 7.92, 36.41], [-0.74, 7.11, 36.06], [-4.39, 6.75, 34.66], [-2.06, 5.94, 34.34], [-3.26, 7.99, 33.99], [-2.26, 7.61, 32.56], [-4.58, 6.77, 32.23], [-2.27, 6.02, 31.83], [2.08, 6.13, 42.94], [0.93, 8.14, 42.56], [3.26, 7.34, 42.52], [4.33, 6.97, 40.93], [1.96, 6.16, 40.56], [4.29, 5.35, 40.23], [1.84, 7.84, 38.84], [4.18, 7.04, 38.49], [1.77, 6.24, 38.14], [2.86, 5.86, 36.76], [1.65, 7.92, 36.42], [3.98, 7.11, 36.06], [0.34, 6.75, 34.66], [2.66, 5.94, 34.33], [1.48, 7.98, 34.0], [2.55, 7.6, 32.53], [0.18, 6.8, 32.28], [2.33, 6.04, 31.6], [-1.47, 8.99, 42.94], [4.47, 5.28, 42.56], [-0.28, 10.2, 42.52], [0.79, 9.84, 40.93], [-1.58, 9.02, 40.56], [0.75, 8.22, 40.23], [5.38, 4.98, 38.84], [0.64, 9.9, 38.49], [-1.77, 9.1, 38.14], [-0.68, 8.72, 36.76], [5.19, 5.06, 36.41], [0.44, 9.97, 36.07], [3.88, 3.88, 34.68], [-0.88, 8.79, 34.33], [4.99, 5.15, 33.96], [-1.04, 10.47, 32.56], [3.68, 3.96, 32.37], [-1.09, 8.84, 31.99], [-3.83, 3.27, 42.94], [-4.97, 5.28, 42.56], [-2.64, 4.48, 42.52], [-1.57, 4.11, 40.93], [-3.94, 3.3, 40.56], [-1.61, 2.49, 40.23], [-4.06, 4.98, 38.84], [-1.72, 4.17, 38.49], [-4.13, 3.37, 38.14], [-3.04, 3.0, 36.76], [-4.26, 5.06, 36.41], [-1.93, 4.25, 36.06], [1.53, 9.59, 34.7], [-3.25, 3.06, 34.32], [-4.41, 5.13, 33.98], [-3.36, 4.75, 32.52], [1.36, 9.71, 32.4], [-3.44, 3.14, 31.94], [-0.29, 0.41, 42.94], [-1.43, 2.42, 42.56], [0.9, 1.62, 42.52], [-5.11, 6.97, 40.93], [-0.4, 0.44, 40.56], [-5.15, 5.35, 40.23], [-0.52, 2.12, 38.84], [-5.26, 7.04, 38.49], [-0.59, 0.51, 38.14], [-6.58, 5.86, 36.76], [-0.72, 2.19, 36.42], [1.62, 1.39, 36.06], [5.05, 6.74, 34.67], [-6.77, 5.94, 34.36], [-0.92, 2.24, 33.98], [0.12, 1.91, 32.55], [4.9, 6.8, 32.16], [0.11, 0.26, 31.95]], "relaxed_positions_A": [[-1.77, 5.55, 7.75], [-1.77, 9.26, 7.46], [3.54, 2.88, 8.39], [-3.54, 6.45, 8.48], [-0.0, 5.71, 10.58], [-0.0, 9.28, 10.51], [-1.77, 8.61, 11.53], [-1.77, 6.44, 11.54], [-1.77, 5.73, 13.58], [-1.77, 9.29, 13.58], [3.54, 2.87, 14.6], [-3.54, 6.43, 14.6], [0.0, 5.73, 16.65], [0.0, 9.29, 16.65], [-1.77, 8.6, 17.67], [-1.77, 6.43, 17.67], [-1.77, 5.73, 19.71], [-1.77, 9.29, 19.71], [3.54, 2.87, 20.74], [-3.54, 6.43, 20.74], [0.0, 5.73, 22.78], [0.0, 9.29, 22.78], [-1.77, 8.6, 23.8], [-1.77, 6.43, 23.8], [-1.76, 5.74, 25.87], [-1.76, 9.31, 25.82], [3.54, 2.87, 26.78], [-3.54, 6.44, 26.87], [0.06, 5.63, 29.07], [0.03, 9.31, 28.78], [-1.76, 8.82, 29.81], [-1.15, 5.65, 30.96], [-5.31, 5.55, 7.75], [1.77, 3.54, 7.46], [0.0, 2.88, 8.39], [-0.0, 0.72, 8.48], [-3.54, 5.71, 10.58], [3.54, 3.56, 10.51], [1.77, 2.89, 11.53], [-5.31, 6.44, 11.54], [-5.31, 5.73, 13.58], [1.77, 3.57, 13.58], [0.0, 2.87, 14.6], [0.0, 0.7, 14.6], [-3.54, 5.73, 16.65], [3.54, 3.57, 16.65], [1.77, 2.87, 17.67], [-5.31, 6.43, 17.67], [-5.31, 5.73, 19.71], [1.77, 3.57, 19.71], [0.0, 2.87, 20.74], [0.0, 0.7, 20.74], [-3.54, 5.73, 22.78], [3.54, 3.57, 22.78], [1.77, 2.87, 23.8], [-5.31, 6.43, 23.8], [-5.32, 5.74, 25.86], [1.76, 3.59, 25.83], [0.01, 2.86, 26.83], [0.0, 0.7, 26.94], [-3.68, 5.89, 29.01], [3.55, 3.68, 28.78], [1.88, 2.75, 29.8], [-5.97, 5.63, 30.97], [1.77, 5.55, 7.75], [1.77, 9.26, 7.46], [0.0, 8.6, 8.39], [-0.0, 6.45, 8.48], [3.54, 5.71, 10.58], [-3.54, 3.56, 10.51], [1.77, 8.61, 11.53], [1.77, 6.44, 11.54], [1.77, 5.73, 13.58], [1.77, 9.29, 13.58], [0.0, 8.6, 14.6], [0.0, 6.43, 14.6], [3.54, 5.73, 16.65], [-3.54, 3.57, 16.65], [1.77, 8.6, 17.67], [1.77, 6.43, 17.67], [1.77, 5.73, 19.71], [1.77, 9.29, 19.71], [0.0, 8.6, 20.74], [0.0, 6.43, 20.74], [3.54, 5.73, 22.78], [-3.54, 3.57, 22.78], [1.77, 8.6, 23.8], [1.77, 6.43, 23.8], [1.75, 5.75, 25.86], [1.75, 9.3, 25.81], [-0.0, 8.57, 26.8], [-0.0, 6.4, 27.01], [3.54, 5.82, 28.88], [-3.57, 3.73, 28.81], [1.78, 8.62, 29.87], [1.83, 6.38, 30.15], [5.31, 5.55, 7.75], [-1.77, 3.54, 7.46], [-3.54, 2.88, 8.39], [3.54, 6.45, 8.48], [-0.0, 11.44, 10.58], [-0.0, 3.56, 10.51], [-1.77, 2.89, 11.53], [5.31, 6.44, 11.54], [5.31, 5.73, 13.58], [-1.77, 3.57, 13.58], [-3.54, 2.87, 14.6], [3.54, 6.43, 14.6], [0.0, 0.01, 16.65], [0.0, 3.57, 16.65], [-1.77, 2.87, 17.67], [5.31, 6.43, 17.67], [5.31, 5.73, 19.71], [-1.77, 3.57, 19.71], [-3.54, 2.87, 20.74], [3.54, 6.43, 20.74], [0.0, 0.01, 22.78], [0.0, 3.57, 22.78], [-1.77, 2.87, 23.8], [5.31, 6.43, 23.8], [5.31, 5.75, 25.86], [-1.75, 3.58, 25.83], [-3.54, 2.94, 26.81], [3.52, 6.5, 26.84], [7.04, 5.76, 29.02], [0.05, 3.48, 28.88], [-1.84, 2.93, 29.82], [5.23, 6.49, 29.99], [0.87, 3.3, 42.97], [-0.28, 5.31, 42.59], [2.06, 4.51, 42.56], [3.12, 4.14, 40.96], [0.75, 3.33, 40.6], [-4.0, 8.25, 40.27], [0.63, 5.01, 38.88], [2.97, 4.2, 38.53], [0.57, 3.4, 38.18], [1.66, 3.03, 36.79], [0.43, 5.07, 36.45], [2.77, 4.27, 36.1], [-0.85, 3.88, 34.72], [1.48, 3.08, 34.36], [0.33, 5.15, 34.0], [1.39, 4.75, 32.5], [-0.98, 4.01, 32.4], [1.27, 3.11, 32.02], [-2.67, 6.16, 42.97], [-3.82, 8.17, 42.59], [-1.48, 7.37, 42.56], [-0.42, 7.0, 40.96], [-2.79, 6.19, 40.6], [-0.46, 5.38, 40.27], [-2.91, 7.87, 38.88], [-0.57, 7.07, 38.53], [-2.98, 6.26, 38.18], [-1.88, 5.89, 36.79], [-3.1, 7.94, 36.46], [-0.76, 7.13, 36.1], [-4.39, 6.76, 34.69], [-2.03, 5.95, 34.37], [-3.24, 7.99, 34.03], [-2.24, 7.61, 32.59], [-4.56, 6.76, 32.28], [-2.3, 6.01, 31.82], [2.05, 6.16, 42.97], [0.9, 8.17, 42.59], [3.24, 7.37, 42.56], [4.3, 7.0, 40.96], [1.94, 6.19, 40.6], [4.26, 5.38, 40.27], [1.81, 7.87, 38.88], [4.15, 7.07, 38.53], [1.75, 6.26, 38.18], [2.84, 5.89, 36.79], [1.62, 7.94, 36.46], [3.97, 7.13, 36.1], [0.36, 6.75, 34.71], [2.69, 5.93, 34.4], [1.5, 7.98, 34.03], [2.55, 7.58, 32.54], [0.17, 6.78, 32.34], [2.31, 6.03, 31.59], [-1.49, 9.02, 42.97], [4.44, 5.31, 42.59], [-0.3, 10.23, 42.56], [0.76, 9.87, 40.96], [-1.61, 9.05, 40.6], [0.72, 8.25, 40.27], [5.36, 5.01, 38.88], [0.61, 9.93, 38.53], [-1.79, 9.13, 38.18], [-0.7, 8.75, 36.79], [5.16, 5.07, 36.45], [0.42, 9.99, 36.1], [3.89, 3.88, 34.71], [-0.85, 8.79, 34.38], [4.99, 5.14, 33.99], [-1.03, 10.46, 32.57], [3.69, 3.95, 32.41], [-1.09, 8.83, 31.98], [-3.85, 3.3, 42.97], [-5.0, 5.31, 42.59], [-2.66, 4.51, 42.56], [-1.6, 4.14, 40.96], [-3.97, 3.33, 40.6], [-1.64, 2.52, 40.27], [-4.09, 5.01, 38.88], [-1.75, 4.2, 38.53], [-4.16, 3.4, 38.18], [-3.06, 3.03, 36.79], [-4.26, 5.07, 36.45], [-1.95, 4.27, 36.09], [1.53, 9.61, 34.74], [-3.23, 3.06, 34.36], [-4.4, 5.14, 34.01], [-3.35, 4.75, 32.55], [1.38, 9.71, 32.43], [-3.42, 3.14, 31.97], [-0.31, 0.44, 42.97], [-1.46, 2.45, 42.59], [0.88, 1.65, 42.56], [-5.14, 7.0, 40.96], [-0.43, 0.47, 40.6], [-5.18, 5.38, 40.27], [-0.55, 2.15, 38.88], [-5.29, 7.07, 38.53], [-0.61, 0.54, 38.18], [-6.61, 5.89, 36.79], [-0.73, 2.22, 36.48], [1.6, 1.41, 36.09], [5.05, 6.75, 34.71], [-6.79, 5.95, 34.4], [-0.92, 2.24, 34.02], [0.12, 1.91, 32.58], [4.93, 6.77, 32.23], [0.09, 0.25, 31.95]], "largest_force_eV_per_A": 0.041}, "notes_on_the_results": {"warnings": ["r²SCAN all but closes InN's gap, so its edges are less sure.", "The Fermi level has reached r²SCAN's own conduction band, whose carriers hold it back, so the barriers are less sure. The edges are read just behind the relaxed atoms.", "A negative barrier's size isn't reliable, since the edges were corrected after the charge had settled, and the k-mesh misses the band's extremum. It means that there is little or no barrier, and that the other is about the gap.", "The joined cell has rearranged, moving an atom of N in InN by 1.5 Å, and another search could end elsewhere.", "The crystals have begun to react or mix, and the values include that. These atoms have lost at least half of their shortest bonds to their own crystal, and are bonded to the other: 2 N of InN (from In to B).", "The comparison with measurements had no search of the whole zone, and took every spin–orbit shift from r²SCAN, so it doesn't test how the edges of InN are found here."]}, "run_times": ["structure search with the learned potential PET-MAD and D3 (236 atoms): 472 s on 16 vCPUs (AMD EPYC).", "r²SCAN+rVV10 potentials and edges of a bulk crystal in our DFT code (4 atoms): 4 s on 16 vCPUs (AMD EPYC).", "HSE06 band edges of a bulk crystal in our DFT code (4 atoms): 6 s on 16 vCPUs (AMD EPYC).", "r²SCAN+rVV10 relaxation of a slab in our DFT code, 3 runs (108 to 236 atoms): 78 to 496 s each on 16 vCPUs (AMD EPYC).", "r²SCAN+rVV10 single point of a slab in our DFT code (236 atoms): 219 s on 60 vCPUs (AMD EPYC).", "r²SCAN+rVV10 single point of a slab in our DFT code, 2 runs (108 to 128 atoms): 86 to 218 s each on 16 vCPUs (AMD EPYC).", "HSE06 band edges of InN, at listed points and over the zone, in our DFT code (4 atoms): 10 s on 16 vCPUs (AMD EPYC).", "HSE06 band edges of InN over the zone, without and with spin–orbit coupling, each started from r²SCAN, in our DFT code (4 atoms): 100 s on 16 vCPUs (Intel Xeon)."]}